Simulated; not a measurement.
{"formula": "MnTeS", "space_group": "F-43m", "property": "orbital make-up of the electronic states", "method": {"name": "r²SCAN, with Löwdin's projections of the states", "program": "our DFT code", "known_error": "In our tests on 61 crystals, our DFT code and VASP agreed within 0.05 eV on a centre and 1 point on a share nine times in ten, but another choice of orbitals often changes a share by 10 to 60% of itself, and typically moves a centre by 0.1 eV, or by 0.3 for an early metal's d and 0.7 for a metal's p."}, "notes": ["Our DFT code projects the states on free atoms' orbitals, made orthogonal by Löwdin's method, and our own script averages over energy, so counts and shares are approximate.", "A shell's centre is the mean energy of the middle 80% of its filled states, over all its element's atoms, and its marks are the means around their 10% and 90% points. Its count includes its share of the bonds, so a formally empty shell has one too.", "Energies are from the valence-band top, and states are counted down to −12 eV, or −17 for Te 5s, Te 5p and S 3p. A shell may have gaps between its marks, so its centre is a mean and needn't be a level. Weight in a distant band can pull a mark far out, and the centre too.", "The shares of the highest filled and the lowest empty state are means over any states that are degenerate with them. Those within 0.3 eV can differ, since a flatter band nearby can outweigh that state.", "The rest of the states lies in shells that aren't named, such as most elements' outer s, or in no orbital, as between the atoms. Most metals' empty p shells aren't projected on, so their neighbours' counts and shares take in part of that weight.", "These states are calculated without spin–orbit coupling, which would split Te 5p, and could mix or swap the make-up of the band edges.", "The remaining notes are on the crystal's structure and ground state.", "r²SCAN can choose the wrong magnetic order, or give one to a crystal that really has none."], "caution": "The crystal's structure or ground state is in some doubt; see the notes after the results.", "structure": {"cell": {"a": 10.359}, "sites": [["Mn", "16e", 0.1088, 0.1088, 0.1088], ["Te", "16e", 0.3712, 0.3712, 0.3712], ["S", "16e", 0.8828, 0.8828, 0.8828]], "relaxed_in": "r²SCAN", "starting_structure": "a guess, made by putting other elements into another crystal's structure, and relaxing or resizing it with learned potentials"}, "values": {"filled_shells": {"Mn 3d": {"electrons_per_atom": 5.4, "centre_eV": -3.58, "lower_mark_eV": -5.1, "upper_mark_eV": -1.9}, "Te 5s": {"electrons_per_atom": 1.9, "centre_eV": -11.45, "lower_mark_eV": -12.5, "upper_mark_eV": -8.4}, "Te 5p": {"electrons_per_atom": 4.2, "centre_eV": -3.07, "lower_mark_eV": -5.3, "upper_mark_eV": -1.0}, "S 3p": {"electrons_per_atom": 4.7, "centre_eV": -3.47, "lower_mark_eV": -5.4, "upper_mark_eV": -1.3}}, "shares_within_0.3_eV_of_the_valence_band_top_percent": {"Te 5p": 41, "S 3p": 37, "Mn 3d": 19, "Te 5s": 1, "the rest": 3}, "shares_within_0.3_eV_of_the_conduction_band_bottom_percent": {"Te 5p": 45, "Mn 3d": 35, "S 3p": 15, "Te 5s": 2, "the rest": 4}, "shares_of_the_highest_filled_state_percent": {"S 3p": 39, "Te 5p": 38, "Mn 3d": 19, "Te 5s": 1, "the rest": 2}, "shares_of_the_lowest_empty_state_percent": {"Te 5p": 54, "Mn 3d": 30, "S 3p": 10, "Te 5s": 2, "the rest": 4}}, "ground_state": {"method": "r²SCAN", "program": "our DFT code", "energy_above_hull_meV_per_atom": 139, "magnetic_order": "antiferromagnetic"}, "notes_on_the_results": {"notes": ["The remaining notes are on the crystal's structure and ground state.", "In its magnetic order, a distortion strains the crystal by up to 2.6% and shifts atoms by up to 0.09 Å, which is averaged out in the structure that is given.", "Calculated moments can open a gap as narrow as this crystal's in one that is really a metal, as r²SCAN's do in TaSe₂, though a real gap may also be wider."]}, "run_times": {"this_property": ["Our DFT code, r²SCAN single point with density of states (24 atoms, 48 k-points, 384-point k-mesh for the density of states, spin-polarised): 4.2 min on 16 vCPUs (AMD EPYC)."]}}